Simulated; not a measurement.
{"formula": "BaB2Se4", "space_group": "Cc", "property": "effective masses", "method": {"name": "r²SCAN+rVV10 without spin–orbit coupling or phonons, as the bare bands' conductivity masses, averaged over each edge's carriers at 300 K", "program": "The DFT code and BoltzTraP2 26.3.1", "known_error": "In our tests against HSE06 with spin–orbit coupling, r²SCAN's mean masses were 8% off for the electrons of 12 semiconductors and 13% off for the holes of nine, which were mostly too light."}, "notes": ["A carrier's mass is the harmonic mean over directions.", "The distance to the next band is the least at one k-point, among the states within 0.1 eV of the edge.", "Coordinates of k are in the reciprocal axes of the conventional cell.", "The remaining notes are on the crystal's structure and ground state.", "The gap in r²SCAN+rVV10 is typically 20 to 30% too narrow, by our tests."], "values": {"electron_mass_mₑ": 1.3, "electron_masses_by_direction_mₑ": {"at 11° from a": 0.92, "along b": 1.3, "at 11° from the normal to the ab plane": 2.3}, "electron_density_of_states_mass_mₑ": 2.2, "effective_density_of_conduction_states_at_300_K_per_cm3": 8e+19, "conduction_bottom_at": "near k = (0.41, 0, −0.37)", "distance_to_the_next_conduction_band_eV": 0.53, "hole_mass_mₑ": 1.8, "hole_masses_by_direction_mₑ": {"at 6° from [101]": 1.0, "along b": 2.8, "along [10−1]": 2.9}, "hole_density_of_states_mass_mₑ": 1.8, "effective_density_of_valence_states_at_300_K_per_cm3": 6.2e+19, "valence_top_at": "Γ", "distance_to_the_next_valence_band_eV": 0.06}, "structure": {"cell": {"a": 6.927, "b": 16.517, "c": 6.38, "beta": 112.34}, "sites": [["Ba", "4a", 0, 0.1556, 0], ["B", "4a", 0.0821, 0.4798, 0.9101], ["B", "4a", 0.3109, 0.1352, 0.588], ["Se", "4a", 0.105, 0.2191, 0.5301], ["Se", "4a", 0.2712, 0.4854, 0.7311], ["Se", "4a", 0.3088, 0.0475, 0.7906], ["Se", "4a", 0.4904, 0.1399, 0.4133]], "relaxed_in": "r²SCAN+rVV10", "starting_structure": "a guess, made by putting other elements into another crystal's structure, and relaxing or resizing it with learned potentials"}, "ground_state": {"method": "r²SCAN+rVV10", "program": "dft", "energy_above_hull_meV_per_atom": 0, "magnetic_order": "none"}, "run_times": {"this_property": ["r²SCAN+rVV10 single point with band energies, 5 runs (14 atoms, 32 k-points): from 15 s (bands at 63 k-points) to 56 s (bands at 320 k-points) on 16 vCPUs (AMD EPYC), summing to 3.5 min.", "r²SCAN+rVV10 single point with band energies (14 atoms, 32 k-points, bands at 1 k-point): 13 s on 4 vCPUs (AMD EPYC).", "BoltzTraP2, band interpolation and Boltzmann transport (14 atoms, 5 bands, 565 irreducible k-points): 6 s on 4 vCPUs (AMD EPYC).", "Together these used 57 vCPU-minutes."]}}